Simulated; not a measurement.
{"title": "Ga (adatom) + Ge (top layer) → Ga (top layer) + Ge (adatom), on Si(001)-2×1, with its top layer of Ge", "sort": "incorporation of an adatom", "process": "epitaxy on Si from the vapour, or its doping, pretreatment or contamination", "equation": "Ga (adatom) + Ge (top layer) → Ga (top layer) + Ge (adatom)", "surface": "Si(001)-2×1, with its top layer of Ge: rows of dimers, eight to a cell. It is clean.", "series": [{"series": "incorporation of an adatom, as the dopant changes (crystal: Si; face: (001)-2×1; cover: none; top layers: with its top layer of Ge)", "what_changes": "the dopant", "here": "Ga"}, {"series": "incorporation of an adatom, as the top layers change (dopant: Ga; crystal: Si; face: (001)-2×1; cover: none)", "what_changes": "the top layers", "here": "with its top layer of Ge"}], "method": {"slab": "The slab has 7 atomic layers, and was built at the bulk's r²SCAN+rVV10 lattice constants. Its lowest two layers are held, as is the underside's ending of H. The top's reconstruction and cover were chosen, and weren't tested against others. For this record DFT relaxed all but the 64 held atoms of the slab's 145 (GaGe₁₆Si₉₆H₃₂), in a periodic cell of 15.37 by 15.37 Å at 90° (2.36 nm²) that is 25 Å high.", "dft": "Plane-wave PAW DFT in our DFT code, with a cutoff of 510 eV (around which the plane waves fade out), the single k-point (0.25, 0.25), Gaussian smearing of 0.02 eV and a dipole correction. Structures were converged on r²SCAN+rVV10's own forces, to 0.03 eV/Å unless a doubt says otherwise, by our optimiser, in which a learned potential only chooses the next point. Each energy is then a single point with a search for lower electronic states, magnetic ones included. The values in HSE06-D3(BJ), rev-vdW-DF2 and RPBE are such single points on r²SCAN+rVV10's structures, and not those methods' own minima or saddles. RPBE has no dispersion term, so can put a state that dispersion binds, as it does a large adsorbed molecule, far too high.", "search": "Where a state's sites or forms were searched, that was done with the potential PET-MAD (PET-MAD-S 1.6, learned from r²SCAN without spin), with D3(BJ) added. DFT relaxed the lowest few, and its lowest is given, passing over any that were seen to have split or swapped atoms. A lower form may exist.", "warnings": "The optimiser's points go through the program's interface for dynamics, which can warn of a trajectory's energy whenever the search jumps to an unrelated structure. A real change of electronic state at a given structure shows against its single point, and is then listed as a doubt."}, "known_errors": ["This sort of energy hasn't been checked against measurements.", "On our structures, mostly of non-metals, VASP's single points repeated 133 of r²SCAN+rVV10's barriers to 0.008 eV on average (1% of their mean size), and 159 reaction energies to 0.012 eV (1%). A finer k-mesh moved such values by under 0.01 eV on average (under 1%), and by 0.17 eV at most.", "Energies are electronic ones, extrapolated to no smearing, with no zero-point, thermal or entropy terms and no spin–orbit coupling. They hold for this slab and coverage, and the slab's size wasn't varied for this case."], "values": [{"quantity": "incorporation energy", "definition": "The change in energy as an adatom of Ga and one Ge atom of the top layer swap roles, which is negative where that is favoured. Each adatom is in the lowest place that was found near the site, other than those in which it enters the lattice, which can be lower. No path between the two was calculated.", "eV": {"r²SCAN+rVV10": 0.01, "HSE06-D3(BJ)": 0.14, "rev-vdW-DF2": 0.15, "RPBE": 0.11}, "agreement": "The slab's 3 methods with dispersion agree on the sign, and span 0.14 eV."}], "states": {"about": "All of these are r²SCAN+rVV10's, unless a key names another method. An atom's number is its place in the cell, and a bonded neighbour is any atom within about 1.3 times the sum of the covalent radii, which at a saddle can be a mere contact. Bader's charges are left out where their basins were doubtful, and on a slab with covalent bonds between like atoms, where their signs can mislead. Löwdin's are on another scale, and are too positive by the electrons that their orbitals miss, as their mean shows. Atoms' moments are Hirshfeld's. A slab's gap and edges are those of the whole thin slab at its k-points, surface states and underside included, so they aren't the material's own. Those points omit Γ, so they can overstate even the slab's gap, and serve only to compare states. The dipole is the whole cell's, and is positive where its positive end is on top.", "each": [{"state": "Ga as an adatom", "formula": "GaGe₁₆Si₉₆H₃₂", "forms_relaxed_by_dft": 8, "bonded_neighbours_Å": {"Ga145": "Ge14 2.55, Ge15 2.57", "Ge11": "Si23 2.36, Si27 2.38, Ge12 2.50"}, "loewdin_charges_e": {"Ga145": 0.3, "Ge11": 0.17, "mean of all atoms": 0.04}, "moments_muB": {"cell": 1.0, "Ge16": 0.53}, "gap_eV": {"r²SCAN+rVV10": 0.71, "HSE06-D3(BJ)": 1.05}, "band_edges_from_the_vacuum_eV": {"r²SCAN+rVV10": {"highest_filled": -5.08, "lowest_empty": -4.37}, "HSE06-D3(BJ)": {"highest_filled": -5.19, "lowest_empty": -4.14}}, "dipole_e_Å": 0.06, "positions_Å": "Ge11 8.65 7.65 14.61; Ge12 11.02 7.69 15.41; Ge14 3.32 11.53 14.89; Ge15 8.16 11.53 15.10; Si23 7.76 5.63 13.79; Si27 7.73 9.64 13.67; Ga145 5.69 11.53 15.82"}, {"state": "Ga in the top layer, and the Ge atom that it displaced as an adatom nearby", "formula": "GaGe₁₆Si₉₆H₃₂", "forms_relaxed_by_dft": 8, "bonded_neighbours_Å": {"Ge145": "Ge12 2.49, Ge8 2.53, Si24 2.55", "Ga11": "Si23 2.34, Si27 2.35, Ge12 2.51"}, "loewdin_charges_e": {"Ge145": 0.11, "Ga11": 0.11, "mean of all atoms": 0.04}, "moments_muB": {"cell": 1.0, "Ge145": 0.38, "Ge8": 0.12}, "gap_eV": {"r²SCAN+rVV10": 0.51, "HSE06-D3(BJ)": 0.79}, "band_edges_from_the_vacuum_eV": {"r²SCAN+rVV10": {"highest_filled": -5.1, "lowest_empty": -4.59}, "HSE06-D3(BJ)": {"highest_filled": -5.2, "lowest_empty": -4.41}}, "dipole_e_Å": 0.02, "positions_Å": "Ge8 10.65 3.91 14.89; Ga11 8.34 7.64 14.62; Ge12 10.81 7.64 15.09; Si23 7.68 5.54 13.83; Si24 11.46 5.84 13.56; Si27 7.75 9.78 13.83; Ge145 12.04 5.68 16.03"}]}, "run_times": ["relaxations with the learned potential PET-MAD and D3(BJ), 2 runs (145 atoms): 133 to 351 s each on 8 vCPUs (Intel Xeon).", "r²SCAN+rVV10 relaxation in our DFT code, with the learned potential PET-MAD choosing the steps, 16 runs (145 atoms): 208 to 629 s each on 16 vCPUs (AMD EPYC).", "r²SCAN+rVV10 single point in our DFT code, with a search for lower electronic states, 16 runs (145 atoms): 165 to 1,060 s each on 16 vCPUs (AMD EPYC, Intel Xeon).", "rev-vdW-DF2 single point in our DFT code, with a search for lower electronic states, 2 runs (145 atoms): 98 to 106 s each on 16 vCPUs (AMD EPYC).", "RPBE single point in our DFT code, with a search for lower electronic states, 2 runs (145 atoms): 81 to 85 s each on 16 vCPUs (AMD EPYC).", "HSE06-D3(BJ) single point in our DFT code, with a search for lower electronic states, 2 runs (145 atoms): 641 to 680 s each on 16 vCPUs (AMD EPYC)."]}